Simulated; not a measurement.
{"formula": "KSrAsO4", "space_group": "P2_12_12_1", "property": "orbital make-up of the electronic states", "method": {"name": "r²SCAN, with Löwdin's projections of the states", "program": "our DFT code", "known_error": "In our tests on 61 crystals, our DFT code and VASP agreed within 0.05 eV on a centre and 1 point on a share nine times in ten, but another choice of orbitals often changes a share by 10 to 60% of itself, and typically moves a centre by 0.1 eV, or by 0.3 for an early metal's d and 0.7 for a metal's p."}, "notes": ["Our DFT code projects the states on free atoms' orbitals, made orthogonal by Löwdin's method, and our own script averages over energy, so counts and shares are approximate.", "A shell's centre is the mean energy of the middle 80% of its filled states, over all its element's atoms, and its marks are the means around their 10% and 90% points. Its count includes its share of the bonds, so a formally empty shell has one too.", "What a shell has below the lowest energy that is counted, as in the 2s bands of N, O and F, is left out, so its count can be short.", "Energies are from the valence-band top, and states are counted down to −12 eV, or −17 for K 3p and As 4s. A shell may have gaps between its marks, so its centre is a mean and needn't be a level. Weight in a distant band can pull a mark far out, and the centre too.", "The shares of the highest filled and the lowest empty state are means over any states that are degenerate with them. Those within 0.3 eV can differ, since a flatter band nearby can outweigh that state.", "The empty d shell of Sr is projected on for the shares, and not for the counts.", "The d shell of Sr is wide enough to take in part of the neighbours' states, so its weight in the filled states can be too high.", "The remaining notes are on the crystal's structure and ground state.", "The gap in r²SCAN is typically 20 to 30% too narrow, by our tests."], "caution": "Some of these results are doubtful; see the notes after them.", "values": {"filled_shells": {"K 3p": {"electrons_per_atom": 6.0, "centre_eV": -11.27, "lower_mark_eV": -11.4, "upper_mark_eV": -11.2}, "As 4s": {"electrons_per_atom": 0.5, "centre_eV": -7.39, "lower_mark_eV": -7.7, "upper_mark_eV": -7.3}, "As 4p": {"electrons_per_atom": 1.2, "centre_eV": -3.95, "lower_mark_eV": -4.2, "upper_mark_eV": -3.1}, "O 2p": {"electrons_per_atom": 5.1, "centre_eV": -1.64, "lower_mark_eV": -4.6, "upper_mark_eV": -0.3}}, "shares_within_0.3_eV_of_the_valence_band_top_percent": {"O 2p": 97, "Sr 4d": 1, "the rest": 2}, "shares_within_0.3_eV_of_the_conduction_band_bottom_percent": {"O 2p": 16, "As 4s": 11, "the rest": 73}, "shares_of_the_highest_filled_state_percent": {"O 2p": 98, "Sr 4d": 1, "the rest": 1}, "shares_of_the_lowest_empty_state_percent": {"O 2p": 13, "As 4s": 10, "the rest": 77}}, "structure": {"cell": {"a": 5.811, "b": 7.455, "c": 9.893}, "sites": [["K", "4a", 0.0135, 0.0892, 0.4211], ["Sr", "4a", 0.0192, 0.2493, 0.7989], ["As", "4a", 0.0162, 0.5261, 0.4166], ["O", "4a", 0.005, 0.4293, 0.5718], ["O", "4a", 0.0714, 0.7463, 0.4379], ["O", "4a", 0.233, 0.9863, 0.1669], ["O", "4a", 0.2411, 0.4437, 0.3272]], "relaxed_in": "r²SCAN", "starting_structure": "a guess, made by putting other elements into another crystal's structure, and relaxing or resizing it with learned potentials"}, "ground_state": {"method": "r²SCAN", "program": "our DFT code", "energy_above_hull_meV_per_atom": 0, "magnetic_order": "none"}, "notes_on_the_results": {"notes": ["The highest energy at which K 3p holds most of the states is −11.19 eV, and the next band begins 3.55 eV above that.", "The rest of the states lies in shells that aren't named, such as most elements' outer s, or in no orbital, as between the atoms. At the conduction-band bottom it is so large that the named shells are a poor description. Most metals' empty p shells aren't projected on, so their neighbours' counts and shares take in part of that weight."]}, "run_times": {"this_property": ["Our DFT code, r²SCAN single point with density of states, 2 runs (28 atoms, 60 k-points, 480-point k-mesh for the density of states): 2.0 to 2.1 min each on 16 vCPUs (Intel Xeon).", "Of these, the runs added for the analysis of the shells (methods run: r²SCAN) used 33 vCPU-minutes.", "Of these, the runs added for the analysis of the band edges (methods run: r²SCAN) used 34 vCPU-minutes.", "A calculation may also rest on runs that weren't added for it."]}}